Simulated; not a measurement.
{"reaction": "Rh(hfac)(CO) + CH3CH2I → Rh(C2H5)(hfac)I(CO)", "what": "Oxidative addition in the gas: the metal inserts into the C–I bond of CH3CH2I.", "abbreviations": {"hfac": "hexafluoroacetylacetonate, C5HO2F6"}, "about": "One reaction of two uncharged molecules in the gas. The first is a precursor for atomic layer or chemical vapour deposition, a fragment of one or the product of its earlier exchanges, and the other a co-reactant, etchant, by-product or radical that it may meet. Such reactions run where doses overlap, and are only analogues of those on a surface. The reaction was listed by rule, so the same pair may react faster in another way, and its molecules may never have been made. Each is taken as a monomer, though some, such as BH3 and many of Al's, dimerise. Formulas show which atoms are joined, and no multiple bonds.", "method": {"program": "PySCF 2.15.1, in Gaussian basis sets with density fitting. Elements beyond Kr have scalar-relativistic core potentials, and lighter ones no relativity.", "search": "The learned potential OrbMol-v2 searched each molecule's shapes, conformers and spins. It sought the path from random guesses with the bonds half made, and by drawing the free molecules together, and followed each saddle down on both sides. Isomers of one complex are taken to interconvert freely.", "structures": "The lowest few forms of each molecule and the lowest path's saddles were relaxed in ωB97X-D3(BJ), in def2-TZVP with def2-SVP on C and H. So were that path's intermediates, and the reactants' complex and the deepest one where the potential binds them by over 34 kJ/mol, in one whole spin. That functional also gave the harmonic vibrations (by finite differences), the dipoles, the Mayer bond orders and the Hirshfeld charges, whose free atoms are spherical, spin-restricted Hartree–Fock ones.", "energies": "Single points on those structures in def2-TZVPD, with no counterpoise correction. ωB97M-V is the main method, and each molecule has the spin that is lowest in it. Open shells are unrestricted, and so is a singlet saddle, pair's complex or molecule with a partly filled d shell, where ωB97X-D3(BJ) finds that lower. Those states were tested for stability only in that functional, from which the others start. The d⁰ molecules of Cr, Ru and Os were tested too, unless a doubt says otherwise, but are taken as open shells only where all four functionals prefer that by 8 kJ/mol or more, since exact exchange favours it. Other singlet molecules are restricted and untested. r²SCAN has no exact exchange, and usually puts barriers too low. Spin–orbit coupling is left out, but for the levels of free O, OH and halogen atoms, which are from separate first-order PBE0 runs in our DFT code.", "thermal_terms": "Ideal gases at 1 bar, of rigid rotors with unscaled harmonic vibrations, each in one conformer. The entropy of modes under about 100 cm⁻¹ is damped by Grimme's formula. All the methods share these terms.", "rates": "Transition-state theory from the free reactants over each saddle, with Eckart's tunnelling. That is in series with their meeting, as hard spheres 5 Å across, and with the products' parting, by detailed balance with such a meeting (or for a single product, with its falling apart at kT/h). They're forward rates, in the limit of high pressure, with any complex in a steady state. An error of 10 kJ/mol changes one eightfold at 300 °C. The shared entropies' error can be tenfold too, and isn't in the spread."}, "known_errors": ["Against measurements on small molecules, ωB97M-V missed three of our five marks. Its reaction enthalpies are off by 7 kJ/mol on average (8%) in 27 cases with no transition metal, which passed, and by 20 (24%) in 14 with one, which missed. Its 16 rates of abstraction are off threefold on average, which passed. Its 12 other rates are off twentyfold, and their changes between like cases by 106%, which missed. The worst are its only two of transition metals: Ti(NMe2)4 with NH3 is ten million times too slow, for no known reason, and Fe(CO)4 with H2, which changes spin, 20,000 times too fast. Its 20 activation energies are off by 7 kJ/mol (42%), which missed. In that order CCSD(T), which lacks that Ti case, is off by 6%, 16%, elevenfold, eightfold and 21%. Four more cases have no calculated rate. Nearly all the rates are of silanes and germanes, and none is of Mo, W, Ru, Rh or Ir, nor of an exchange between centres, a silylation, an addition to an oxo or a transfer of O.", "In 47 random cases with a rate, most of them small, a separate search from other random starts gave one over ten times higher in 1 (2%), by 300,000 times, and over ten times lower in 2.", "DFT refines only the potential's lowest saddle for a stage, unless that fails. "], "molecules": {"Rh(hfac)(CO)": {"spin": "singlet", "other_spins_over_it_kJ_mol": {"triplet": {"ωB97M-V": 22.5, "PW6B95-D3(BJ)": 30.1, "PBE0-D3(BJ)": 24.9, "r²SCAN-D4": 31.2}}, "charges_e": ["Rh +0.31"], "dipole_D": 1.5, "symmetry_number": 1}, "CH3CH2I": {"spin": "singlet", "reacting_bonds": ["C–I 2.13 Å, order 1.03"], "charges_e": ["C -0.08"], "dipole_D": 1.91, "symmetry_number": 1}, "Rh(C2H5)(hfac)I(CO)": {"spin": "singlet", "reacting_bonds": ["Rh–C 2.04 Å, order 1.04", "Rh–I 2.56 Å, order 1.08"], "charges_e": ["Rh +0.40"], "dipole_D": 2.7, "symmetry_number": 1}}, "the_parted_bond_in_the_product": "C–I 3.39 Å, order 0.02", "reaction_enthalpy_at_298_K_kJ_mol": {"ωB97M-V": -154.7, "PW6B95-D3(BJ)": -157.8, "PBE0-D3(BJ)": -165.8, "r²SCAN-D4": -194.7, "range": "40.0 kJ/mol, 24% of their mean size", "signs": "agree"}, "of_which_zero_point_kJ_mol": 5.3, "reaction_entropy_at_298_K_J_mol_K": -187.6, "ωB97M-V_reaction_free_energy_at_1_bar_kJ_mol": {"100 °C": -83.9, "200 °C": -64.1, "300 °C": -44.5, "400 °C": -24.8}, "paths": [{"whole_spin": "singlet", "tries": 176, "path": "The lowest found. A lower one may exist.", "stages": [{"saddle_between": "the reactants' complex and the product, by descents in DFT", "imaginary_mode_cm-1": "295i", "enthalpy_over_the_free_reactants_at_298_K_kJ_mol": {"ωB97M-V": -37.0, "PW6B95-D3(BJ)": -47.9, "PBE0-D3(BJ)": -52.0, "r²SCAN-D4": -72.4, "range": "35.4 kJ/mol, 68% of their mean size", "signs": "agree"}, "of_which_zero_point_kJ_mol": 0.2, "entropy_at_298_K_J_mol_K": -185.7, "parting": ["C–I 2.43 Å, order 0.63"], "forming": ["Rh–C 2.44 Å, order 0.38", "Rh–I 2.57 Å, order 0.78"], "charge_on_the_first_reactants_atoms_e": -0.11, "structure_Å": "Rh 0.00 0.00 0.00; C 0.14 1.73 0.63; O 0.23 2.79 1.03; O -0.11 -1.93 -0.68; C 0.17 -2.30 -1.85; C 0.61 -1.54 -2.94; H 0.81 -2.04 -3.88; C 0.78 -0.15 -2.86; O 0.60 0.61 -1.88; C 1.24 0.61 -4.13; F 1.51 -0.21 -5.16; F 0.28 1.47 -4.52; F 2.35 1.31 -3.87; C -0.01 -3.83 -2.04; F -1.28 -4.17 -1.73; F 0.81 -4.50 -1.22; F 0.23 -4.23 -3.29; C -2.74 -1.85 1.12; H -2.81 -2.29 2.12; H -2.19 -2.55 0.47; H -3.76 -1.75 0.70; C -2.10 -0.49 1.13; H -2.48 0.20 1.90; H -2.16 0.01 0.15; I -0.08 -0.89 2.41"}], "lowest_complexes_found": [{"what": "the reactants' complex", "enthalpy_over_the_free_reactants_at_298_K_kJ_mol": {"ωB97M-V": -127.8, "PW6B95-D3(BJ)": -131.3, "PBE0-D3(BJ)": -136.0, "r²SCAN-D4": -142.8, "range": "15.0 kJ/mol, 11% of their mean size", "signs": "agree"}, "entropy_at_298_K_J_mol_K": -168.1, "parting": ["C–I 2.13 Å, order 1.00"], "forming": ["Rh–C 3.61 Å, order 0.00", "Rh–I 2.57 Å, order 0.68"], "charge_on_the_first_reactants_atoms_e": -0.25}]}], "rates": {"°C": [100, 200, 300, 400], "log10_rate_constant_cm3_per_molecule_and_s": {"ωB97M-V": [-11.1, -12.0, -12.7, -13.1], "PW6B95-D3(BJ)": [-9.9, -10.9, -11.7, -12.2], "PBE0-D3(BJ)": [-9.7, -10.5, -11.3, -11.9], "r²SCAN-D4": [-9.7, -9.6, -9.8, -10.4], "range": [1.4, 2.4, 2.9, 2.7]}, "ωB97M-V_log10_chance_per_collision": [-1.4, -2.4, -3.1, -3.5], "ωB97M-V_limited_at_300_°C_by": "a saddle", "ωB97M-V_tunnelling_factor_at_the_highest_saddle": [1.0, 1.0, 1.0, 1.0]}, "doubts": ["A single product has to lose its energy in collisions, so at a reactor's low pressure the rate can be far lower, or the product may fall apart in another way.", "Only side-on paths were sought, and none by attack on the carbon's back or by radicals.", "Some of these results are doubtful; see the notes after them."], "notes_on_the_results": {"doubts": ["Its highest saddle lies below the free reactants in electronic energy, where transition-state theory overstates the rate. No barrier was sought on the way into the complex before it."]}, "run_times": ["search over shapes, conformers and spins, with the learned potential OrbMol-v2, 2 runs (8 to 17 atoms): 19 to 93 s each on 4 vCPUs (AMD EPYC, Intel Xeon).", "ωB97X-D3(BJ) relaxations and vibrations, and single points in four functionals, in PySCF (17 atoms): 8,843 s on 16 vCPUs (AMD EPYC).", "ωB97X-D3(BJ) relaxations and vibrations, and single points in four functionals, in PySCF (8 atoms): 100 s on 4 vCPUs (AMD EPYC).", "search over shapes, conformers and spins, with the learned potential OrbMol-v2 (25 atoms): 133 s on 16 vCPUs (Intel Xeon).", "ωB97X-D3(BJ) relaxations and vibrations, and single points in four functionals, in PySCF (25 atoms): 10,419 s on 32 vCPUs (Intel Xeon).", "search for a reaction's path, with the learned potential OrbMol-v2, 2 runs (25 atoms): 469 to 1,086 s each on 16 vCPUs (AMD EPYC, Intel Xeon).", "ωB97X-D3(BJ) saddle search and vibrations, and single points in four functionals, in PySCF (25 atoms): 9,983 s on 32 vCPUs (AMD EPYC).", "ωB97X-D3(BJ) relaxation of a complex, its vibrations, and single points in four functionals, in PySCF (25 atoms): 6,288 s on 32 vCPUs (Intel Xeon)."]}